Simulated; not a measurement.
{"material": "P2₁/c Pd₇Se₂(001) on P-3m1 Mg₃Sb₂(0001)", "family": "metals on semiconductors and insulators", "design": {"substrate": "Mg3Sb2", "film": "Pd7Se2", "fit": 1}, "method": "One abrupt interface between two stoichiometric slabs in vacuum, at 0 K, with the film strained to the substrate. Indices are on the axes of each space group's standard setting. Each crystal was relaxed beforehand in r²SCAN+rVV10 in VASP. The learned potential PET-MAD ranked its faces and endings, and with D3 chose the arrangement, and but for magnetic metals and some other magnets set the film's thinning and inner displacements and each slab's far face, which DFT holds as they are. r²SCAN+rVV10 in our DFT code (PAW, 480 eV, dipole correction) relaxed up to 6 Å on each side of the interface, and the same atoms of each slab alone, for up to three pairs of endings. The values are those of the pair with the highest work of separation less the cost of its two cuts, which is the potential's less what the bare slabs gain in DFT. Band edges are those of the unstrained bulk crystals in HSE06, plus any spin–orbit shift from r²SCAN in VASP, lined up by the atoms' potentials in each slab's middle, and followed to the interface along any field there.", "check_against_measurements": {"summary": "The barriers were compared with published measurements on 249 pairs, whatever face was measured and with a pair's two barriers related by its measured gap, and were 0.45 eV off for electrons and 0.53 for holes (root mean square), with the largest misses on wide gaps. Their differences between two substrates under one metal beat predicting none, though for electrons only narrowly without the gaps of over 5 eV, but those between two metals on one substrate didn't: they were 0.44 eV off against 0.38, though 70% of those measured at 0.2 eV or more had the right sign. The works were compared with those of 62 pairs, mostly from liquid drops on ceramics or glass and then raised by 28% (the median by which the solid metals' calculated surface energies exceed their liquids' measured surface tensions), and were 0.76 J/m² too high on average, most of all on nitrides, SiC and diamond, and their differences were worse than predicting none (1.04 against 0.54 J/m²). The dipole is unchecked. Where two metals' barriers were calculated to differ by 0.65 eV or more, the measured difference was typically a third of that, so a ranking of metals is the calculation's, and may not hold in real contacts. The 25 electron barriers that were calculated at 0.6 eV or less, with 1.5 eV or more for holes, were 0.5 eV too low on average. About a fifth of the library was added after this comparison: most of its magnets, ordered alloys and semimetals, every crystal of over 24 atoms, and those with Pr, Nd or a noble gas. Eleven electron barriers with those metals, seven of them Cr's, were then 0.77 eV off, or 0.43 without Cr on BN, which was 2.2 eV too low. Three more were stopped unfinished.", "properties": {"electron barrier": {"bar": "missed, with an error in a change of substrate of 0.63 eV, against a bar of 0.40 and 1.31 for predicting no change", "least_change_taken_as_resolved": "0.65 eV"}, "hole barrier": {"bar": "missed, with an error in a change of substrate of 0.80 eV, against a bar of 0.40 and 1.71 for predicting no change", "least_change_taken_as_resolved": "0.8 eV"}}, "failed": {"a barrier's change between two metals on one substrate": "an error of 0.44 eV, against a bar of 0.40 and 0.38 for predicting no change", "work of separation": "an error in a change of 1.04 J/m², against a bar of 0.45 and 0.54 for predicting no change"}}, "known_limit": "Against measurements of liquid metals on crystals with a gap, this method's works of separation did worse than predicting no change. They are those of ideal, clean faces, and can be many times the measured ones, above all on diamond, SiC and nitrides.", "warnings": ["Nothing tests how far the two crystals would react in time, or whether this interface could be grown. Other faces, endings or oxygen contents can give very different values."], "caution": "Some of these results are doubtful; see the notes after them.", "substrate": {"formula": "Mg3Sb2", "space_group": "P-3m1", "lattice_lengths_A": [4.559, 4.559, 7.203], "face": "(0001)", "cells_in_the_ending": 1, "outer_planes_before_relaxing": "Mg, Sb at 1.0 Å, Mg at 2.6 Å", "on_the_relaxed_bare_face": "each element's outermost atom lies at a depth of 0.0 Å for Mg and 0.7 Å for Sb", "hse06_gap_eV": 0.52, "r2scan_rvv10_gap_without_spin_orbit_coupling_eV": 0.54, "spin_orbit_coupling_included": true, "bare_ionisation_energy_eV": 3.57, "bare_electron_affinity_eV": 3.05}, "film": {"formula": "Pd7Se2", "space_group": "P2_1/c", "lattice_lengths_A": [5.568, 5.364, 9.458], "face": "(001)", "cells_in_the_ending": 1, "outer_planes_before_relaxing": "Pd, Pd at 0.7 Å, PdSe at 1.3 Å, Pd at 2.0 Å", "on_the_relaxed_bare_face": "each element's outermost atom lies at a depth of 0.0 Å for Pd and 0.2 Å for Se", "note": "The lattice lengths are the unstrained crystal's, and the bare levels the strained film's.", "bare_work_function_eV": 4.75}, "fit": "3 cells of Pd₇Se₂(001) on 5 of Mg₃Sb₂(0001), with [1-10] along [1-100], in 90.0 Å² and 181 atoms; the film is strained by +2.9% and −2.4% in the plane and −0.2% along its normal", "values": {"electron_barrier_eV": 0.45, "hole_barrier_eV": 0.07, "work_of_separation_J_per_m2": 2.37, "shortest_distance_across_A": 2.58, "interface_dipole_eV": 1.26}, "standard_errors": {"electron_barrier_eV": 0.2, "hole_barrier_eV": 0.2, "interface_dipole_eV": 0.2}, "definitions": {"electron_barrier_eV": "The substrate's conduction edge less the Fermi level.", "hole_barrier_eV": "The Fermi level less the substrate's valence edge.", "work_of_separation_J_per_m2": "The energy to part the interface into two relaxed slabs, with the film still strained.", "shortest_distance_across_A": "The shortest distance between an atom of the substrate and one of the film.", "interface_dipole_eV": "How far joining raises the film's levels against the substrate's, from where a common vacuum level puts them.", "standard_errors": "Rough allowances for tied endings, a field in a slab, charge in r²SCAN's bands or a semimetal's gap on the k-mesh. They aren't statistical, and leave out the method's own error."}, "search": ["the learned potential PET-MAD, with D3's dispersion, relaxed 32 placings of 2 pairs of endings, and has a work of separation of 2.40 J/m² for this one", "Mg₃Sb₂ ends, before relaxing and in one cell of its face, in Mg, Sb at 1.0 Å, Mg at 2.6 Å", "Pd₇Se₂ ends, before relaxing and in one cell of its face, in Pd, Pd at 0.7 Å, PdSe at 1.3 Å, Pd at 2.0 Å"], "other_endings": ["in the same DFT with Pd₇Se₂ ending in Pd, PdSe at 0.6 Å, Pd at 1.3 Å, Pd at 2.1 Å, which ranks 0.49 J/m² behind: electron barrier 0.52 eV, hole barrier 0.00 eV, dipole +1.74 eV and work of separation 1.81 J/m², with a bare work function of 5.31 eV for Pd₇Se₂ and Pd–Mg nearest across (its joined cell's furthest atom, of Pd, moved 1.40 Å; less sure, for charge in r²SCAN's own bands, a rearranged joined cell, a rearranged bare slab and a slab that may have changed form)"], "bonding": "shortest distance across 2.58 Å (Pd–Sb, the film's atom first); contacts within 1.17 times their covalent radii and 0.7 Å of both atoms' shortest: Pd–Sb 13.3 per nm² at 2.58–2.86 Å, Pd–Mg 32.2 per nm² at 2.60–3.02 Å, Se–Mg 2.2 per nm² at 2.74–2.82 Å", "structure": {"cell_A": [[0.0, 7.897, 0.0], [-11.398, -3.948, 0.0], [0.0, 0.0, 56.0]], "symbols": "Mg Sb Mg Sb Mg Mg Sb Mg Sb Mg Mg Sb Mg Sb Mg Mg Sb Mg Sb Mg Mg Sb Mg Sb Mg Mg Sb Mg Sb Mg Mg Sb Mg Sb Mg Mg Sb Mg Sb Mg Mg Sb Mg Sb Mg Mg Sb Mg Sb Mg Mg Sb Mg Sb Mg Mg Sb Mg Sb Mg Mg Sb Mg Sb Mg Mg Sb Mg Sb Mg Mg Sb Mg Sb Mg Mg Sb Mg Sb Mg Mg Sb Mg Sb Mg Mg Sb Mg Sb Mg Mg Sb Mg Sb Mg Mg Sb Mg Sb Mg Pd Se Pd Pd Pd Pd Se Pd Pd Pd Se Pd Pd Pd Pd Se Pd Pd Pd Se Pd Pd Pd Pd Se Pd Pd Pd Se Pd Pd Pd Pd Se Pd Pd Pd Se Pd Pd Pd Pd Se Pd Pd Pd Se Pd Pd Pd Pd Se Pd Pd Pd Se Pd Pd Pd Pd Se Pd Pd Pd Se Pd Pd Pd Pd Se Pd Pd Pd Se Pd Pd Pd Pd Se Pd Pd", "substrate_atoms": 100, "positions_from_the_learned_potential_A": [[-6.84, 1.32, 7.37], [-9.12, 2.64, 8.08], [-9.11, 0.0, 9.81], [-6.84, 1.32, 11.4], [-9.12, 2.63, 12.41], [-6.84, 1.32, 14.33], [-9.12, 2.63, 15.33], [-9.12, 0.0, 16.97], [-6.84, 1.32, 18.61], [-9.12, 2.63, 19.61], [-6.84, 1.32, 21.53], [-9.12, 2.63, 22.53], [-9.12, 0.0, 24.17], [-6.84, 1.32, 25.81], [-9.12, 2.63, 26.81], [-6.84, 1.32, 28.73], [-9.11, 2.62, 29.69], [-9.11, -0.13, 31.5], [-6.87, 1.26, 32.89], [-9.12, 2.32, 34.46], [-2.28, 1.32, 7.37], [-4.56, 2.64, 8.08], [-4.55, 0.0, 9.81], [-2.28, 1.32, 11.4], [-4.56, 2.63, 12.41], [-2.28, 1.32, 14.33], [-4.56, 2.63, 15.33], [-4.56, 0.0, 16.97], [-2.28, 1.32, 18.61], [-4.56, 2.63, 19.61], [-2.28, 1.32, 21.53], [-4.56, 2.63, 22.53], [-4.56, 0.0, 24.17], [-2.28, 1.32, 25.81], [-4.56, 2.63, 26.81], [-2.28, 1.32, 28.73], [-4.57, 2.65, 29.73], [-4.59, 0.02, 31.42], [-2.26, 1.45, 32.54], [-4.5, 2.5, 34.04], [-4.56, 5.27, 7.37], [-6.84, -1.31, 8.08], [-6.83, 3.95, 9.81], [-4.56, 5.26, 11.4], [-6.84, -1.32, 12.41], [-4.56, 5.26, 14.33], [-6.84, -1.32, 15.33], [-6.84, 3.95, 16.97], [-4.56, 5.26, 18.61], [-6.84, -1.32, 19.61], [-4.56, 5.26, 21.53], [-6.84, -1.32, 22.53], [-6.84, 3.95, 24.17], [-4.56, 5.26, 25.81], [-6.84, -1.32, 26.81], [-4.56, 5.26, 28.73], [-6.83, -1.32, 29.8], [-6.88, 3.89, 31.11], [-4.68, 5.51, 33.42], [-7.05, -1.21, 34.66], [-9.12, -2.63, 7.37], [-0.0, 2.64, 8.08], [-11.39, -3.94, 9.81], [-9.12, -2.63, 11.4], [0.0, 2.63, 12.41], [-9.12, -2.63, 14.33], [0.0, 2.63, 15.33], [0.0, 0.0, 16.97], [-9.12, -2.63, 18.61], [0.0, 2.63, 19.61], [-9.12, -2.63, 21.53], [0.0, 2.63, 22.53], [0.0, 0.0, 24.17], [-9.12, -2.63, 25.81], [0.0, 2.63, 26.81], [-9.12, -2.63, 28.73], [-11.37, -1.31, 29.67], [-11.3, -3.82, 31.3], [-9.17, -2.74, 33.04], [-0.03, 2.92, 33.96], [-0.0, 5.27, 7.37], [-2.28, 6.59, 8.08], [-2.27, 3.95, 9.81], [-11.4, 1.32, 11.4], [-2.28, 6.58, 12.41], [0.0, 5.26, 14.33], [-2.28, 6.58, 15.33], [-2.28, 3.95, 16.97], [0.0, 5.26, 18.61], [-2.28, 6.58, 19.61], [0.0, 5.26, 21.53], [-2.28, 6.58, 22.53], [-2.28, 3.95, 24.17], [0.0, 5.26, 25.81], [-2.28, 6.58, 26.81], [0.0, 5.26, 28.73], [-2.31, 6.57, 29.72], [-2.42, 4.24, 31.69], [-11.32, 1.48, 32.64], [-2.01, 7.06, 34.25], [-8.3, 3.77, 47.94], [-9.03, 1.49, 48.63], [-6.94, 1.27, 47.48], [-3.17, 2.39, 47.23], [-5.67, 3.81, 46.74], [-8.43, 2.74, 45.5], [-5.03, 1.45, 45.96], [-7.23, 0.08, 45.0], [-3.04, 1.23, 44.49], [-6.1, 2.49, 43.93], [-8.42, 1.44, 43.3], [-5.06, -0.02, 43.07], [-3.9, 3.1, 42.51], [-6.3, 4.53, 41.7], [-7.11, 1.79, 41.15], [-4.7, 1.35, 40.88], [-5.53, -0.89, 40.15], [-4.54, 3.54, 39.71], [-7.37, 3.97, 39.12], [-8.52, 1.74, 38.62], [-6.1, 1.61, 38.25], [-6.87, -0.87, 37.32], [-5.31, 4.22, 36.07], [-8.0, 3.67, 36.45], [-4.29, 1.24, 36.54], [-6.62, 1.4, 35.53], [-6.88, 3.92, 33.74], [-4.5, -0.17, 47.94], [-5.23, 5.44, 48.63], [-3.15, 5.22, 47.48], [-10.77, 2.39, 47.23], [-1.87, -0.14, 46.74], [-4.63, -1.21, 45.5], [-1.24, 5.4, 45.96], [-3.43, 4.03, 45.0], [-10.63, 1.23, 44.49], [-2.3, 6.43, 43.93], [-4.62, 5.39, 43.3], [-1.26, 3.93, 43.07], [-0.1, 7.05, 42.51], [-2.51, 0.58, 41.7], [-3.31, 5.74, 41.15], [-0.9, 5.3, 40.88], [-1.88, 3.04, 40.36], [-0.91, 7.41, 39.7], [-3.42, 0.76, 38.89], [-5.51, 5.29, 38.32], [-3.23, 5.96, 38.46], [-2.91, 3.26, 37.37], [-1.58, -0.28, 36.87], [-4.27, -1.14, 35.85], [-1.18, 5.12, 37.38], [-2.75, 4.49, 34.83], [-2.13, 1.76, 35.14], [-0.71, 3.77, 47.94], [-1.43, 1.49, 48.63], [-10.74, -2.68, 47.48], [-6.97, -1.55, 47.23], [-9.47, -0.14, 46.74], [-0.83, 2.74, 45.5], [-8.83, -2.5, 45.96], [-11.03, 4.03, 45.0], [-6.83, 5.18, 44.49], [-9.9, -1.46, 43.93], [-0.82, 1.44, 43.3], [-8.86, 3.93, 43.07], [-7.7, -0.85, 42.51], [-10.1, 0.58, 41.7], [-10.91, -2.16, 41.15], [-8.5, -2.6, 40.88], [-9.61, 3.01, 40.43], [-8.29, -0.42, 39.73], [-10.92, 0.28, 39.06], [-1.02, 1.62, 38.54], [-9.87, -2.53, 38.6], [-10.45, 2.8, 37.53], [-9.11, 0.5, 36.56], [-0.06, 2.9, 36.61], [-9.08, -2.02, 36.34], [-10.78, -3.5, 35.17], [-0.11, 5.45, 35.23]], "relaxed_positions_A": [[-6.84, 1.32, 7.37], [-9.12, 2.64, 8.08], [-9.11, 0.0, 9.81], [-6.84, 1.32, 11.4], [-9.12, 2.63, 12.41], [-6.84, 1.32, 14.33], [-9.12, 2.63, 15.33], [-9.12, 0.0, 16.97], [-6.84, 1.32, 18.61], [-9.12, 2.63, 19.61], [-6.84, 1.32, 21.53], [-9.12, 2.63, 22.53], [-9.12, 0.0, 24.17], [-6.84, 1.32, 25.81], [-9.12, 2.63, 26.81], [-6.84, 1.32, 28.73], [-9.11, 2.62, 29.7], [-9.11, -0.07, 31.54], [-6.87, 1.27, 33.01], [-9.07, 2.23, 34.62], [-2.28, 1.32, 7.37], [-4.56, 2.64, 8.08], [-4.55, 0.0, 9.81], [-2.28, 1.32, 11.4], [-4.56, 2.63, 12.41], [-2.28, 1.32, 14.33], [-4.56, 2.63, 15.33], [-4.56, 0.0, 16.97], [-2.28, 1.32, 18.61], [-4.56, 2.63, 19.61], [-2.28, 1.32, 21.53], [-4.56, 2.63, 22.53], [-4.56, 0.0, 24.17], [-2.28, 1.32, 25.81], [-4.56, 2.63, 26.81], [-2.28, 1.32, 28.73], [-4.57, 2.64, 29.74], [-4.62, -0.11, 31.58], [-2.29, 1.38, 32.7], [-4.54, 2.6, 34.27], [-4.56, 5.27, 7.37], [-6.84, -1.31, 8.08], [-6.83, 3.95, 9.81], [-4.56, 5.26, 11.4], [-6.84, -1.32, 12.41], [-4.56, 5.26, 14.33], [-6.84, -1.32, 15.33], [-6.84, 3.95, 16.97], [-4.56, 5.26, 18.61], [-6.84, -1.32, 19.61], [-4.56, 5.26, 21.53], [-6.84, -1.32, 22.53], [-6.84, 3.95, 24.17], [-4.56, 5.26, 25.81], [-6.84, -1.32, 26.81], [-4.56, 5.26, 28.73], [-6.84, -1.31, 29.8], [-6.88, 3.9, 31.18], [-4.53, 5.49, 33.62], [-7.05, -1.25, 34.72], [-9.12, -2.63, 7.37], [-0.0, 2.64, 8.08], [-11.39, -3.94, 9.81], [-9.12, -2.63, 11.4], [0.0, 2.63, 12.41], [-9.12, -2.63, 14.33], [0.0, 2.63, 15.33], [0.0, 0.0, 16.97], [-9.12, -2.63, 18.61], [0.0, 2.63, 19.61], [-9.12, -2.63, 21.53], [0.0, 2.63, 22.53], [0.0, 0.0, 24.17], [-9.12, -2.63, 25.81], [0.0, 2.63, 26.81], [-9.12, -2.63, 28.73], [-11.38, -1.31, 29.69], [-11.35, -3.88, 31.37], [-9.17, -2.77, 33.04], [0.1, 2.79, 34.1], [-0.0, 5.27, 7.37], [-2.28, 6.59, 8.08], [-2.27, 3.95, 9.81], [-11.4, 1.32, 11.4], [-2.28, 6.58, 12.41], [0.0, 5.26, 14.33], [-2.28, 6.58, 15.33], [-2.28, 3.95, 16.97], [0.0, 5.26, 18.61], [-2.28, 6.58, 19.61], [0.0, 5.26, 21.53], [-2.28, 6.58, 22.53], [-2.28, 3.95, 24.17], [0.0, 5.26, 25.81], [-2.28, 6.58, 26.81], [0.0, 5.26, 28.73], [-2.31, 6.59, 29.72], [-2.28, 4.0, 31.1], [-11.39, 1.44, 32.75], [-2.02, 6.89, 34.44], [-8.25, 3.71, 48.02], [-8.97, 1.43, 48.72], [-6.89, 1.21, 47.56], [-3.11, 2.33, 47.32], [-5.61, 3.74, 46.83], [-8.38, 2.67, 45.58], [-4.98, 1.39, 46.05], [-7.17, 0.02, 45.08], [-2.98, 1.16, 44.57], [-6.05, 2.42, 44.01], [-8.36, 1.38, 43.39], [-5.01, -0.08, 43.15], [-3.85, 3.03, 42.59], [-6.25, 4.46, 41.78], [-7.05, 1.73, 41.24], [-4.64, 1.29, 40.97], [-5.51, -0.96, 40.28], [-4.49, 3.49, 39.77], [-7.32, 3.92, 39.18], [-8.52, 1.67, 38.65], [-6.11, 1.43, 38.49], [-6.95, -1.04, 37.41], [-5.38, 4.73, 36.07], [-7.89, 3.65, 36.51], [-4.33, 1.55, 36.79], [-6.61, 1.3, 35.67], [-6.89, 3.92, 33.81], [-4.45, -0.24, 48.02], [-5.17, 5.38, 48.72], [-3.09, 5.16, 47.56], [-10.71, 2.33, 47.32], [-1.81, -0.21, 46.83], [-4.58, -1.28, 45.58], [-1.18, 5.34, 46.05], [-3.38, 3.97, 45.08], [-10.58, 1.16, 44.57], [-2.25, 6.37, 44.01], [-4.56, 5.33, 43.39], [-1.21, 3.86, 43.15], [-0.05, 6.98, 42.59], [-2.45, 0.51, 41.78], [-3.25, 5.67, 41.24], [-0.84, 5.24, 40.97], [-1.84, 2.99, 40.51], [-0.84, 7.35, 39.79], [-3.32, 0.83, 38.98], [-5.46, 5.27, 38.44], [-3.24, 6.05, 38.52], [-3.03, 3.54, 37.26], [-1.48, -0.3, 37.02], [-4.3, -0.68, 35.81], [-1.18, 5.15, 37.46], [-2.24, 4.06, 33.7], [-2.2, 1.62, 35.27], [-0.65, 3.71, 48.02], [-1.37, 1.43, 48.72], [-10.69, -2.74, 47.56], [-6.91, -1.62, 47.32], [-9.41, -0.21, 46.83], [-0.78, 2.67, 45.58], [-8.78, -2.56, 46.05], [-10.97, 3.97, 45.08], [-6.78, 5.11, 44.57], [-9.85, -1.53, 44.01], [-0.76, 1.38, 43.39], [-8.8, 3.86, 43.15], [-7.65, -0.91, 42.59], [-10.05, 0.51, 41.78], [-10.85, -2.22, 41.24], [-8.44, -2.66, 40.97], [-9.54, 2.95, 40.5], [-8.28, -0.46, 39.82], [-10.89, 0.3, 39.1], [-0.93, 1.6, 38.73], [-9.8, -2.54, 38.65], [-10.36, 2.82, 37.58], [-9.15, 0.37, 36.66], [-0.17, 2.83, 36.72], [-9.2, -2.12, 36.32], [-10.78, -3.65, 35.13], [-0.07, 5.33, 35.34]], "largest_force_eV_per_A": 0.044}, "notes_on_the_results": {"warnings": ["The Fermi level has reached r²SCAN's own valence band, whose carriers hold it back, so the barriers are less sure. The edges are read just behind the relaxed atoms.", "The joined cell has rearranged, moving an atom of Pd in Pd₇Se₂ by 2.3 Å, and another search could end elsewhere.", "The crystals have begun to react or mix, and the values include that. These atoms have lost at least half of their shortest bonds to their own crystal, and are bonded to the other: 1 Pd of Pd₇Se₂ (from Se to Mg).", "In the joined cell, through much of the slab of Pd₇Se₂, some distances between neighbours have changed by about 0.4 Å beyond any strain, so it may no longer have the structure that is named."]}, "run_times": ["structure search with the learned potential PET-MAD and D3 (181 atoms): 616 s on 16 vCPUs (AMD EPYC).", "r²SCAN+rVV10 potentials and edges of a bulk crystal in our DFT code (5 atoms): 9 s on 16 vCPUs (AMD EPYC).", "HSE06 band edges of a bulk crystal in our DFT code (5 atoms): 8 s on 16 vCPUs (AMD EPYC).", "r²SCAN+rVV10 relaxation of a slab in our DFT code, 5 runs (81 to 181 atoms): 83 to 796 s each on 16 vCPUs (AMD EPYC).", "r²SCAN+rVV10 single point of a slab in our DFT code, 5 runs (81 to 181 atoms): 157 to 1,615 s each on 16 vCPUs (AMD EPYC, Intel Xeon)."]}